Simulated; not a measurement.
{"material": "Fm-3m NiSi₂(111) on Fm-3m HgF₂(111)", "family": "metals on semiconductors and insulators", "design": {"substrate": "HgF2", "film": "NiSi2", "fit": 1}, "method": "One abrupt interface between two stoichiometric slabs in vacuum, at 0 K, with the film strained to the substrate. Indices are on the axes of each space group's standard setting. Each crystal was relaxed beforehand in r²SCAN+rVV10 in VASP. The learned potential PET-MAD ranked its faces and endings, and with D3 chose the arrangement, and but for magnetic metals and some other magnets set the film's thinning and inner displacements and each slab's far face, which DFT holds as they are. r²SCAN+rVV10 in our DFT code (PAW, 480 eV, dipole correction) relaxed up to 6 Å on each side of the interface, and the same atoms of each slab alone, for up to three pairs of endings. The values are those of the pair with the highest work of separation less the cost of its two cuts, which is the potential's less what the bare slabs gain in DFT. Band edges are those of the unstrained bulk crystals in HSE06, plus any spin–orbit shift from r²SCAN in VASP, lined up by the atoms' potentials in each slab's middle, and followed to the interface along any field there.", "check_against_measurements": {"summary": "The barriers were compared with published measurements on 249 pairs, whatever face was measured and with a pair's two barriers related by its measured gap, and were 0.45 eV off for electrons and 0.53 for holes (root mean square), with the largest misses on wide gaps. Their differences between two substrates under one metal beat predicting none, though for electrons only narrowly without the gaps of over 5 eV, but those between two metals on one substrate didn't: they were 0.44 eV off against 0.38, though 70% of those measured at 0.2 eV or more had the right sign. The works were compared with those of 62 pairs, mostly from liquid drops on ceramics or glass and then raised by 28% (the median by which the solid metals' calculated surface energies exceed their liquids' measured surface tensions), and were 0.76 J/m² too high on average, most of all on nitrides, SiC and diamond, and their differences were worse than predicting none (1.04 against 0.54 J/m²). The dipole is unchecked. Where two metals' barriers were calculated to differ by 0.65 eV or more, the measured difference was typically a third of that, so a ranking of metals is the calculation's, and may not hold in real contacts. The 25 electron barriers that were calculated at 0.6 eV or less, with 1.5 eV or more for holes, were 0.5 eV too low on average. About a fifth of the library was added after this comparison: most of its magnets, ordered alloys and semimetals, every crystal of over 24 atoms, and those with Pr, Nd or a noble gas. Eleven electron barriers with those metals, seven of them Cr's, were then 0.77 eV off, or 0.43 without Cr on BN, which was 2.2 eV too low. Three more were stopped unfinished.", "properties": {"electron barrier": {"bar": "missed, with an error in a change of substrate of 0.63 eV, against a bar of 0.40 and 1.31 for predicting no change", "least_change_taken_as_resolved": "0.65 eV"}, "hole barrier": {"bar": "missed, with an error in a change of substrate of 0.80 eV, against a bar of 0.40 and 1.71 for predicting no change", "least_change_taken_as_resolved": "0.8 eV"}}, "failed": {"a barrier's change between two metals on one substrate": "an error of 0.44 eV, against a bar of 0.40 and 0.38 for predicting no change", "work of separation": "an error in a change of 1.04 J/m², against a bar of 0.45 and 0.54 for predicting no change"}}, "known_limit": "Against measurements of liquid metals on crystals with a gap, this method's works of separation did worse than predicting no change. They are those of ideal, clean faces, and can be many times the measured ones, above all on diamond, SiC and nitrides. Our DFT code often warns that a k-mesh, which is shifted off Γ, lacks the crystal's symmetry. For 107 bulk crystals with that warning, the HSE06 gaps were within 0.1 eV of VASP's. Its effect on the slabs is untested.", "warnings": ["Nothing tests how far the two crystals would react in time, or whether this interface could be grown. Other faces, endings or oxygen contents can give very different values."], "caution": "Some of these results are doubtful; see the notes after them.", "substrate": {"formula": "HgF2", "space_group": "Fm-3m", "lattice_lengths_A": [5.54, 5.54, 5.54], "face": "(111)", "cells_in_the_ending": 1, "outer_planes_before_relaxing": "F, Hg at 0.8 Å, F at 1.6 Å", "on_the_relaxed_bare_face": "each element's outermost atom lies at a depth of 0.0 Å for F and 0.8 Å for Hg", "hse06_gap_eV": 2.48, "r2scan_rvv10_gap_without_spin_orbit_coupling_eV": 1.44, "spin_orbit_coupling_included": true, "bare_ionisation_energy_eV": 8.75, "bare_electron_affinity_eV": 6.26}, "film": {"formula": "NiSi2", "space_group": "Fm-3m", "lattice_lengths_A": [5.375, 5.375, 5.375], "face": "(111)", "cells_in_the_ending": 1, "outer_planes_before_relaxing": "Si, Ni at 0.8 Å, Si at 1.6 Å", "on_the_relaxed_bare_face": "each element's outermost atom lies at a depth of 0.0 Å for Si and 0.7 Å for Ni", "note": "The lattice lengths are the unstrained crystal's, and the bare levels the strained film's.", "bare_work_function_eV": 4.82}, "fit": "1 cell of NiSi₂(111) on 1 of HgF₂(111), with [01-1] along [10-1], in 13.3 Å² and 33 atoms; the film is strained by +3.1% and +3.1% in the plane and −1.7% along its normal", "values": {"electron_barrier_eV": -0.37, "hole_barrier_eV": 2.86, "work_of_separation_J_per_m2": 2.03, "shortest_distance_across_A": 1.65, "interface_dipole_eV": -1.07}, "standard_errors": {"electron_barrier_eV": 0.37, "hole_barrier_eV": 0.37, "interface_dipole_eV": 0.37}, "definitions": {"electron_barrier_eV": "The substrate's conduction edge less the Fermi level.", "hole_barrier_eV": "The Fermi level less the substrate's valence edge.", "work_of_separation_J_per_m2": "The energy to part the interface into two relaxed slabs, with the film still strained.", "shortest_distance_across_A": "The shortest distance between an atom of the substrate and one of the film.", "interface_dipole_eV": "How far joining raises the film's levels against the substrate's, from where a common vacuum level puts them.", "standard_errors": "Rough allowances for tied endings, a field in a slab, charge in r²SCAN's bands or a semimetal's gap on the k-mesh. They aren't statistical, and leave out the method's own error."}, "search": ["the learned potential PET-MAD, with D3's dispersion, relaxed 32 placings, and has a work of separation of 2.10 J/m² for this one", "HgF₂ ends, before relaxing and in one cell of its face, in F, Hg at 0.8 Å, F at 1.6 Å", "NiSi₂ ends, before relaxing and in one cell of its face, in Si, Ni at 0.8 Å, Si at 1.6 Å"], "other_endings": [], "bonding": "shortest distance across 1.65 Å (Si–F, the film's atom first); contacts within 1.17 times their covalent radii and 0.7 Å of both atoms' shortest: Si–F 7.5 per nm² at 1.65 Å", "structure": {"cell_A": [[3.917, 0.0, 0.0], [-1.959, 3.393, 0.0], [0.0, 0.0, 48.0]], "symbols": "F Hg F F Hg F F Hg F F Hg F F Hg F F Hg F F Hg F Si Ni Si Si Ni Si Si Ni Si Si Ni Si", "substrate_atoms": 21, "positions_from_the_learned_potential_A": [[-0.0, 2.27, 7.03], [-0.0, 0.01, 7.78], [1.96, 1.14, 8.59], [3.91, 0.0, 10.22], [1.96, 1.13, 10.99], [-0.0, 2.26, 11.8], [1.96, 1.13, 13.4], [0.0, 2.26, 14.2], [0.0, 0.0, 15.0], [0.0, 2.26, 16.6], [0.0, 0.0, 17.4], [1.96, 1.13, 18.2], [0.0, 0.0, 19.79], [1.96, 1.13, 20.59], [0.0, 2.26, 21.39], [1.96, 1.13, 23.08], [0.0, 2.26, 23.76], [1.96, 3.39, 24.65], [-0.02, 2.26, 26.63], [3.9, 0.0, 27.05], [1.94, 1.14, 28.85], [3.9, 0.01, 40.97], [-0.02, 2.28, 40.25], [1.94, 1.15, 39.59], [-0.02, 2.28, 37.97], [1.94, 1.14, 37.23], [3.9, 0.01, 36.52], [1.94, 1.14, 34.92], [3.9, 0.01, 34.22], [-0.02, 2.27, 33.53], [3.9, 0.01, 31.84], [-0.02, 2.27, 31.28], [1.94, 1.14, 30.51]], "relaxed_positions_A": [[-0.0, 2.27, 7.03], [-0.0, 0.01, 7.78], [1.96, 1.14, 8.59], [3.91, 0.0, 10.22], [1.96, 1.13, 10.99], [0.0, 2.26, 11.8], [1.96, 1.13, 13.4], [0.0, 2.26, 14.2], [0.0, 0.0, 15.0], [0.0, 2.26, 16.6], [0.0, 0.0, 17.4], [1.96, 1.13, 18.2], [0.0, 0.0, 19.79], [1.96, 1.13, 20.59], [0.0, 2.26, 21.39], [1.96, 1.13, 23.06], [-0.0, 2.26, 23.77], [1.95, 3.39, 24.63], [-0.01, 2.26, 26.58], [3.91, 0.0, 27.01], [1.95, 1.13, 28.83], [3.85, 0.03, 40.98], [-0.06, 2.3, 40.26], [1.89, 1.17, 39.6], [-0.06, 2.3, 37.98], [1.9, 1.17, 37.24], [3.86, 0.03, 36.54], [1.93, 1.15, 34.91], [3.89, 0.02, 34.23], [-0.02, 2.28, 33.51], [3.93, -0.01, 31.79], [0.01, 2.26, 31.28], [1.96, 1.13, 30.48]], "largest_force_eV_per_A": 0.008}, "notes_on_the_results": {"warnings": ["The Fermi level has reached r²SCAN's own conduction band, whose carriers hold it back, so the barriers are less sure. The edges are read just behind the relaxed atoms.", "A negative barrier's size isn't reliable, since the edges were corrected after the charge had settled, and the k-mesh misses the band's extremum. It means that there is little or no barrier, and that the other is about the gap."]}, "run_times": ["structure search with the learned potential PET-MAD and D3 (33 atoms): 128 s on 16 vCPUs (AMD EPYC).", "r²SCAN+rVV10 potentials and edges of a bulk crystal in our DFT code (3 atoms): 5 s on 16 vCPUs (AMD EPYC).", "HSE06 band edges of a bulk crystal in our DFT code (3 atoms): 7 s on 16 vCPUs (AMD EPYC).", "r²SCAN+rVV10 relaxation of a slab in our DFT code, 3 runs (12 to 33 atoms): 27 to 82 s each on 16 vCPUs (AMD EPYC, Intel Xeon).", "r²SCAN+rVV10 single point of a slab in our DFT code, 3 runs (12 to 33 atoms): 18 to 68 s each on 16 vCPUs (AMD EPYC, Intel Xeon)."]}